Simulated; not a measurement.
{"material": "I-42d CuGaS₂(101) on C2/m In₂Ge₂O₇(010)", "family": "junctions of semiconductors and insulators", "design": {"substrate": "In2Ge2O7", "film": "CuGaS2", "fit": 1}, "method": "One abrupt interface between two stoichiometric slabs in vacuum, at 0 K, with the film strained to the substrate. Indices are on the axes of each space group's standard setting. Each crystal was relaxed beforehand in r²SCAN+rVV10 in VASP. The learned potential PET-MAD ranked its faces and endings, and with D3 chose the arrangement, and but for magnetic metals and some other magnets set the film's thinning and inner displacements and each slab's far face, which DFT holds as they are. r²SCAN+rVV10 in our DFT code (PAW, 480 eV, dipole correction) relaxed up to 6 Å on each side of the interface, and the same atoms of each slab alone, for up to three pairs of endings. The values are those of the pair with the highest work of separation less the cost of its two cuts, which is the potential's less what the bare slabs gain in DFT. Band edges are those of the unstrained bulk crystals in HSE06, plus any spin–orbit shift from r²SCAN in VASP, lined up by the atoms' potentials in each slab's middle, and followed to the interface along any field there.", "check_against_measurements": {"summary": "The valence offsets were compared with published measurements on 103 pairs, whatever face was measured, and the conduction offsets on 40, many of them derived from measured gaps. They were 0.91 and 0.93 eV off (root mean square). Half of the valence offsets were within 0.38 eV, but 19 missed by over 1 eV, and the worst by 3.9 eV. Sorted afterwards, those with a face that is said to be made neutral by a partly filled plane, or with a warning of a field, did no better than predicting no change, and those with a gap of over 6 eV were about 1.2 eV off. The work and the dipole are unchecked. About a fifth of the library was added after this comparison: most of its magnets, ordered alloys and semimetals, every crystal of over 24 atoms, and those with Pr, Nd or a noble gas.", "properties": {"valence offset": {"bar": "missed, with a mean error in a change of 0.92 eV, against a bar of 0.35 and 1.76 for predicting no change", "least_change_taken_as_resolved": "0.95 eV"}, "conduction offset": {"bar": "missed, with a mean error in a change of 0.70 eV, against a bar of 0.35 and 1.42 for predicting no change", "least_change_taken_as_resolved": "0.95 eV"}}}, "known_limit": "Our DFT code often warns that a k-mesh, which is shifted off Γ, lacks the crystal's symmetry. For 107 bulk crystals with that warning, the HSE06 gaps were within 0.1 eV of VASP's. Its effect on the slabs is untested.", "warnings": ["Nothing tests how far the two crystals would react in time, or whether this interface could be grown. Other faces, endings or oxygen contents can give very different values."], "caution": "Some of these results are doubtful; see the notes after them.", "substrate": {"formula": "In2Ge2O7", "space_group": "C2/m", "lattice_lengths_A": [6.693, 8.808, 4.938], "face": "(010)", "cells_in_the_ending": 1, "outer_planes_before_relaxing": "InO₂, Ge₂O₃ at 1.7 Å", "on_the_relaxed_bare_face": "each element's outermost atom lies at a depth of 0.0 Å for O, 0.2 Å for In and 1.5 Å for Ge", "hse06_gap_eV": 3.88, "r2scan_rvv10_gap_without_spin_orbit_coupling_eV": 2.72, "spin_orbit_coupling_included": true, "bare_ionisation_energy_eV": 8.25, "bare_electron_affinity_eV": 4.38}, "film": {"formula": "CuGaS2", "space_group": "I-42d", "lattice_lengths_A": [5.306, 5.306, 10.462], "face": "(101)", "cells_in_the_ending": 1, "outer_planes_before_relaxing": "Cu, S at 0.6 Å, Cu at 1.2 Å, S at 1.8 Å", "on_the_relaxed_bare_face": "each element's outermost atom lies at a depth of 0.0 Å for S, 0.5 Å for Cu and 1.9 Å for Ga", "note": "The lattice lengths are the unstrained crystal's, and the bare levels the strained film's.", "hse06_gap_eV": 2.18, "r2scan_rvv10_gap_without_spin_orbit_coupling_eV": 1.28, "spin_orbit_coupling_included": true, "bare_ionisation_energy_eV": 5.91, "bare_electron_affinity_eV": 3.73}, "fit": "2 cells of CuGaS₂(101) on 2 of In₂Ge₂O₇(010), with [11-1] along [100], in 64.6 Å² and 190 atoms; the film is strained by +4.0% and −0.2% in the plane and −1.5% along its normal", "values": {"valence_offset_eV": 2.38, "conduction_offset_eV": 0.69, "work_of_separation_J_per_m2": 0.84, "shortest_distance_across_A": 1.94, "interface_dipole_eV": 0.04, "alignment": "staggered (type II), with the lower conduction edge in In₂Ge₂O₇ and the higher valence edge in CuGaS₂"}, "standard_errors": {}, "definitions": {"valence_offset_eV": "The film's valence edge less the substrate's.", "conduction_offset_eV": "The film's conduction edge less the substrate's.", "work_of_separation_J_per_m2": "The energy to part the interface into two relaxed slabs, with the film still strained.", "shortest_distance_across_A": "The shortest distance between an atom of the substrate and one of the film.", "interface_dipole_eV": "How far joining raises the film's levels against the substrate's, from where a common vacuum level puts them."}, "search": ["the learned potential PET-MAD, with D3's dispersion, relaxed 32 placings of 2 pairs of endings, and has a work of separation of 0.83 J/m² for this one", "In₂Ge₂O₇ ends, before relaxing and in one cell of its face, in InO₂, Ge₂O₃ at 1.7 Å", "CuGaS₂ ends, before relaxing and in one cell of its face, in Cu, S at 0.6 Å, Cu at 1.2 Å, S at 1.8 Å"], "other_endings": ["in the same DFT with CuGaS₂ ending in S, Ga at 0.6 Å, S at 1.2 Å, Ga at 1.8 Å, which ranks 0.06 J/m² behind: valence offset +2.21 eV, conduction offset +0.52 eV, dipole +0.11 eV and work of separation 0.77 J/m², with a bare ionisation energy of 6.16 eV for CuGaS₂ and Ga–O nearest across (its joined cell's furthest atom, of O, moved 0.70 Å)"], "bonding": "shortest distance across 1.94 Å (Cu–O, the film's atom first); contacts within 1.17 times their covalent radii and 0.7 Å of both atoms' shortest: Cu–O 4.6 per nm² at 1.94–1.97 Å, S–In 3.1 per nm² at 2.47–2.59 Å", "structure": {"cell_A": [[-1.428, 6.539, 0.0], [-9.877, 0.0, 0.0], [0.0, 0.0, 60.48]], "symbols": "In O O Ge Ge O O O O O In In O O Ge Ge O O O O O In In O O Ge Ge O O O O O In In O O Ge Ge O O O O O In In O O Ge Ge O O O O O In In O O Ge Ge O O O O O In In O O Ge Ge O O O O O In In O O Ge Ge O O O O O In In O O Ge Ge O O O O O In In O O Ge Ge O O O O O In S Ga S Ga S Cu S Cu S Ga S Ga S Cu S Cu S Ga S Ga S Cu S Cu S Ga S Ga S Cu S Cu S Ga S Ga S Cu S Cu S Ga S Ga S Cu S Cu S Ga S Ga S Cu S Cu S Ga S Ga S Cu S Cu S Ga S Ga S Cu S Cu S Ga S Ga S Cu S Cu", "substrate_atoms": 110, "positions_from_the_learned_potential_A": [[-0.71, 3.27, 7.98], [-4.23, 1.85, 7.77], [-2.14, 4.69, 7.77], [-3.05, 5.06, 9.24], [-3.32, 1.48, 9.24], [-2.47, 0.0, 8.85], [-4.43, 4.0, 9.53], [-1.94, 2.54, 9.53], [-2.09, 5.07, 10.72], [-4.27, 1.47, 10.72], [-0.71, 3.27, 11.13], [-0.0, 0.0, 12.08], [-4.98, 4.84, 12.36], [-1.39, 1.7, 12.36], [-2.39, 1.73, 13.8], [-3.97, 4.81, 13.8], [-3.18, 3.27, 13.8], [-3.72, 0.59, 13.8], [-2.64, 5.95, 13.8], [-1.42, 1.7, 15.26], [-4.95, 4.84, 15.26], [-0.0, -0.0, 15.5], [-0.71, 3.27, 16.5], [-4.23, 1.57, 16.74], [-2.13, 4.97, 16.74], [-3.11, 5.0, 18.2], [-3.26, 1.54, 18.2], [-2.47, -0.0, 18.2], [-4.44, 3.86, 18.2], [-1.93, 2.68, 18.2], [-2.13, 4.97, 19.66], [-4.23, 1.57, 19.66], [-0.71, 3.27, 19.9], [0.0, 0.0, 20.9], [-4.95, 4.84, 21.14], [-1.42, 1.7, 21.14], [-2.39, 1.73, 22.6], [-3.97, 4.81, 22.6], [-3.18, 3.27, 22.6], [-3.72, 0.59, 22.6], [-2.64, 5.95, 22.6], [-1.47, 1.68, 24.09], [-4.9, 4.85, 24.09], [-9.87, 0.04, 24.31], [-0.79, 3.3, 25.25], [-4.25, 1.41, 25.69], [-2.1, 5.11, 25.72], [-3.0, 5.04, 27.22], [-3.29, 1.42, 27.15], [-3.82, 6.53, 27.68], [-4.43, 4.02, 27.0], [-1.95, 2.54, 26.93], [-2.03, 4.61, 28.67], [-4.26, 1.8, 28.59], [-10.5, 2.93, 28.53], [-5.65, 3.27, 7.98], [-9.16, 1.85, 7.77], [-7.08, 4.69, 7.77], [-7.99, 5.06, 9.24], [-8.25, 1.48, 9.24], [-7.41, 0.0, 8.85], [-9.36, 4.0, 9.53], [-6.88, 2.54, 9.53], [-7.03, 5.07, 10.72], [-9.21, 1.47, 10.72], [-5.65, 3.27, 11.13], [-4.94, 0.0, 12.08], [-9.92, 4.84, 12.36], [-6.33, 1.7, 12.36], [-7.33, 1.73, 13.8], [-8.91, 4.81, 13.8], [-8.12, 3.27, 13.8], [-8.66, 0.59, 13.8], [-7.58, 5.95, 13.8], [-6.36, 1.7, 15.26], [-9.88, 4.84, 15.26], [-6.37, 6.54, 15.5], [-5.65, 3.27, 16.5], [-9.17, 1.57, 16.74], [-7.07, 4.97, 16.74], [-8.04, 5.0, 18.2], [-8.2, 1.54, 18.2], [-8.84, 6.54, 18.2], [-9.38, 3.86, 18.2], [-6.87, 2.68, 18.2], [-7.07, 4.97, 19.66], [-9.17, 1.57, 19.66], [-5.65, 3.27, 19.9], [-6.37, 6.54, 20.9], [-9.88, 4.84, 21.14], [-6.36, 1.7, 21.14], [-7.33, 1.73, 22.6], [-8.91, 4.81, 22.6], [-8.12, 3.27, 22.6], [-8.66, 0.59, 22.6], [-7.58, 5.95, 22.6], [-6.29, 1.7, 24.03], [-9.94, 4.85, 24.04], [-6.38, 6.5, 24.3], [-5.56, 3.24, 25.27], [-9.18, 1.68, 25.47], [-7.01, 4.88, 25.54], [-8.13, 5.04, 26.88], [-8.14, 1.52, 26.88], [-7.4, 0.01, 26.45], [-9.47, 3.92, 26.93], [-6.77, 2.62, 26.94], [-7.4, 4.96, 28.48], [-8.93, 1.54, 28.42], [-5.71, 3.44, 28.54], [-7.3, 0.37, 52.71], [-4.8, 4.35, 51.58], [-3.74, 0.01, 51.7], [-5.83, 0.61, 51.04], [-5.94, 2.88, 50.33], [-8.08, 3.61, 49.85], [-7.99, 5.86, 49.25], [-8.66, 0.02, 48.64], [-4.48, 5.53, 48.08], [-6.59, 6.19, 47.48], [-10.82, 5.18, 46.91], [-7.28, 2.61, 46.32], [-7.3, 4.86, 45.74], [-9.4, 5.59, 45.15], [-3.79, 4.56, 44.58], [-5.89, 5.27, 43.97], [-10.14, 4.25, 43.43], [-6.61, 1.66, 42.81], [-6.62, 3.92, 42.25], [-8.73, 4.61, 41.66], [-7.32, 0.33, 41.08], [-5.19, 4.33, 40.49], [-3.81, 0.03, 39.92], [-5.91, 0.74, 39.3], [-5.94, 2.98, 38.77], [-8.05, 3.66, 38.15], [-8.06, 5.92, 37.59], [-8.75, 0.08, 37.0], [-4.54, 5.6, 36.42], [-6.64, 6.33, 35.83], [-10.87, 5.27, 35.26], [-7.34, 2.73, 34.65], [-7.37, 4.96, 34.14], [-9.48, 5.67, 33.46], [-3.66, 4.54, 32.91], [-5.78, 5.16, 32.48], [-10.12, 4.54, 31.54], [-1.61, 5.83, 30.14], [-6.48, 3.71, 30.88], [-8.49, 4.66, 30.06], [-3.08, 3.63, 52.71], [-9.02, 1.08, 51.58], [-9.39, 3.28, 51.7], [-1.61, 3.88, 51.04], [-1.71, 6.15, 50.33], [-2.43, 0.34, 49.85], [-2.34, 2.59, 49.25], [-4.43, 3.29, 48.64], [-8.7, 2.26, 48.08], [-0.93, 2.92, 47.48], [-5.17, 1.91, 46.91], [-3.06, 5.88, 46.32], [-1.65, 1.59, 45.74], [-3.75, 2.32, 45.15], [-8.01, 1.29, 44.58], [-10.12, 2.0, 43.97], [-4.49, 0.98, 43.43], [-2.38, 4.93, 42.81], [-0.96, 0.65, 42.25], [-3.08, 1.34, 41.66], [-3.09, 3.6, 41.08], [-9.42, 1.06, 40.49], [-9.46, 3.3, 39.92], [-1.69, 4.01, 39.3], [-1.71, 6.25, 38.77], [-2.4, 0.39, 38.15], [-2.41, 2.65, 37.59], [-4.52, 3.35, 37.0], [-8.77, 2.33, 36.42], [-0.99, 3.07, 35.83], [-5.25, 2.02, 35.28], [-3.11, 5.96, 34.64], [-1.68, 1.7, 34.11], [-3.8, 2.35, 33.54], [-8.26, 1.37, 33.02], [-10.29, 2.23, 32.27], [-4.53, 0.84, 31.92], [-6.49, 1.75, 31.86], [-1.16, 1.23, 30.43], [-3.31, 1.33, 30.19]], "relaxed_positions_A": [[-0.71, 3.27, 7.98], [-4.23, 1.85, 7.77], [-2.14, 4.69, 7.77], [-3.05, 5.06, 9.24], [-3.32, 1.48, 9.24], [-2.47, 0.0, 8.85], [-4.43, 4.0, 9.53], [-1.94, 2.54, 9.53], [-2.09, 5.07, 10.72], [-4.27, 1.47, 10.72], [-0.71, 3.27, 11.13], [-0.0, 0.0, 12.08], [-4.98, 4.84, 12.36], [-1.39, 1.7, 12.36], [-2.39, 1.73, 13.8], [-3.97, 4.81, 13.8], [-3.18, 3.27, 13.8], [-3.72, 0.59, 13.8], [-2.64, 5.95, 13.8], [-1.42, 1.7, 15.26], [-4.95, 4.84, 15.26], [0.0, 0.0, 15.5], [-0.71, 3.27, 16.5], [-4.23, 1.57, 16.74], [-2.13, 4.97, 16.74], [-3.11, 5.0, 18.2], [-3.26, 1.54, 18.2], [-2.47, 0.0, 18.2], [-4.44, 3.86, 18.2], [-1.93, 2.68, 18.2], [-2.13, 4.97, 19.66], [-4.23, 1.57, 19.66], [-0.71, 3.27, 19.9], [0.0, 0.0, 20.9], [-4.95, 4.84, 21.14], [-1.42, 1.7, 21.14], [-2.39, 1.73, 22.6], [-3.97, 4.81, 22.6], [-3.18, 3.27, 22.6], [-3.72, 0.59, 22.6], [-2.64, 5.95, 22.6], [-1.46, 1.68, 24.08], [-4.91, 4.85, 24.08], [-9.86, 0.04, 24.32], [-0.78, 3.29, 25.26], [-4.23, 1.42, 25.68], [-2.11, 5.11, 25.71], [-3.0, 5.05, 27.22], [-3.28, 1.44, 27.15], [-3.85, 6.53, 27.67], [-4.42, 4.02, 26.98], [-1.93, 2.53, 26.93], [-2.05, 4.62, 28.65], [-4.27, 1.8, 28.57], [-10.48, 2.96, 28.56], [-5.65, 3.27, 7.98], [-9.16, 1.85, 7.77], [-7.08, 4.69, 7.77], [-7.99, 5.06, 9.24], [-8.25, 1.48, 9.24], [-7.41, 0.0, 8.85], [-9.36, 4.0, 9.53], [-6.88, 2.54, 9.53], [-7.03, 5.07, 10.72], [-9.21, 1.47, 10.72], [-5.65, 3.27, 11.13], [-4.94, 0.0, 12.08], [-9.92, 4.84, 12.36], [-6.33, 1.7, 12.36], [-7.33, 1.73, 13.8], [-8.91, 4.81, 13.8], [-8.12, 3.27, 13.8], [-8.66, 0.59, 13.8], [-7.58, 5.95, 13.8], [-6.36, 1.7, 15.26], [-9.88, 4.84, 15.26], [-6.37, 6.54, 15.5], [-5.65, 3.27, 16.5], [-9.17, 1.57, 16.74], [-7.07, 4.97, 16.74], [-8.04, 5.0, 18.2], [-8.2, 1.54, 18.2], [-8.84, 6.54, 18.2], [-9.38, 3.86, 18.2], [-6.87, 2.68, 18.2], [-7.07, 4.97, 19.66], [-9.17, 1.57, 19.66], [-5.65, 3.27, 19.9], [-6.37, 6.54, 20.9], [-9.88, 4.84, 21.14], [-6.36, 1.7, 21.14], [-7.33, 1.73, 22.6], [-8.91, 4.81, 22.6], [-8.12, 3.27, 22.6], [-8.66, 0.59, 22.6], [-7.58, 5.95, 22.6], [-6.28, 1.71, 24.02], [-9.95, 4.84, 24.03], [-6.38, 6.5, 24.31], [-5.56, 3.24, 25.28], [-9.16, 1.69, 25.45], [-7.02, 4.87, 25.52], [-8.13, 5.04, 26.87], [-8.13, 1.51, 26.87], [-7.39, 0.02, 26.39], [-9.48, 3.93, 26.93], [-6.76, 2.61, 26.94], [-7.39, 4.96, 28.46], [-8.93, 1.54, 28.4], [-5.7, 3.44, 28.55], [-7.31, 0.38, 52.71], [-4.81, 4.37, 51.58], [-3.75, 0.02, 51.71], [-5.84, 0.63, 51.04], [-5.95, 2.9, 50.33], [-8.09, 3.63, 49.85], [-8.0, 5.87, 49.25], [-8.67, 0.04, 48.64], [-4.49, 5.55, 48.08], [-6.6, 6.21, 47.48], [-10.83, 5.19, 46.91], [-7.29, 2.62, 46.32], [-7.31, 4.88, 45.74], [-9.41, 5.61, 45.15], [-3.8, 4.58, 44.59], [-5.9, 5.29, 43.97], [-10.16, 4.26, 43.43], [-6.62, 1.67, 42.82], [-6.63, 3.93, 42.25], [-8.74, 4.63, 41.66], [-7.33, 0.34, 41.08], [-5.21, 4.34, 40.49], [-3.82, 0.04, 39.92], [-5.92, 0.76, 39.31], [-5.95, 3.0, 38.77], [-8.07, 3.68, 38.16], [-8.08, 5.94, 37.59], [-8.76, 0.1, 37.0], [-4.56, 5.62, 36.42], [-6.66, 6.35, 35.83], [-10.87, 5.29, 35.25], [-7.37, 2.73, 34.65], [-7.38, 4.97, 34.13], [-9.48, 5.68, 33.45], [-3.67, 4.57, 32.91], [-5.79, 5.19, 32.49], [-10.13, 4.55, 31.51], [-1.67, 5.79, 30.2], [-6.47, 3.72, 30.87], [-8.47, 4.61, 30.05], [-3.09, 3.65, 52.71], [-9.04, 1.1, 51.58], [-9.41, 3.29, 51.71], [-1.62, 3.9, 51.04], [-1.73, 6.17, 50.33], [-2.44, 0.36, 49.85], [-2.35, 2.6, 49.25], [-4.45, 3.31, 48.64], [-8.71, 2.28, 48.08], [-0.95, 2.94, 47.48], [-5.18, 1.93, 46.91], [-3.07, 5.89, 46.32], [-1.66, 1.61, 45.74], [-3.76, 2.34, 45.15], [-8.03, 1.31, 44.59], [-10.13, 2.02, 43.97], [-4.5, 0.99, 43.43], [-2.4, 4.94, 42.82], [-0.98, 0.66, 42.25], [-3.09, 1.36, 41.66], [-3.11, 3.61, 41.08], [-9.43, 1.08, 40.49], [-9.48, 3.31, 39.92], [-1.7, 4.03, 39.31], [-1.73, 6.27, 38.77], [-2.42, 0.41, 38.16], [-2.42, 2.67, 37.59], [-4.54, 3.37, 37.0], [-8.78, 2.35, 36.42], [-1.0, 3.08, 35.83], [-5.27, 2.04, 35.28], [-3.11, 5.97, 34.65], [-1.7, 1.71, 34.11], [-3.81, 2.37, 33.54], [-8.29, 1.39, 33.02], [-10.32, 2.24, 32.26], [-4.55, 0.86, 31.92], [-6.53, 1.77, 31.87], [-1.16, 1.24, 30.41], [-3.32, 1.29, 30.19]], "largest_force_eV_per_A": 0.068}, "notes_on_the_results": {"warnings": ["The joined cell has rearranged, moving an atom of Cu in CuGaS₂ by 1.4 Å, and another search could end elsewhere."]}, "run_times": ["structure search with the learned potential PET-MAD and D3 (190 atoms): 743 s on 16 vCPUs (AMD EPYC).", "r²SCAN+rVV10 potentials and edges of a bulk crystal in our DFT code, 2 runs (8 to 11 atoms): 6 to 7 s each on 16 vCPUs (AMD EPYC).", "HSE06 band edges of a bulk crystal in our DFT code, 2 runs (8 to 11 atoms): 11 to 14 s each on 16 vCPUs (AMD EPYC, Intel Xeon).", "r²SCAN+rVV10 relaxation of a slab in our DFT code, 5 runs (80 to 190 atoms): 83 to 1,793 s each on 16 vCPUs (AMD EPYC, Intel Xeon).", "r²SCAN+rVV10 single point of a slab in our DFT code, 5 runs (80 to 190 atoms): 54 to 593 s each on 16 vCPUs (AMD EPYC, Intel Xeon)."]}